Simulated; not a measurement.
{"series": "Wet etching by H₃O⁺ (hydrolysis), with 3 further water molecules: MF₂(H₂O)–NHM(OH)₂(H₂O)", "what_changes": "the element M", "about": "These values are gathered from the members' own records, and the series may have further members that aren't given here. A pair of members is compared in the methods that have both. The methods disagree on it if two put it in opposite orders, each by more than any stated margin, and it's otherwise too close to tell if one is within that margin. Signs are counted likewise. A percentage is null where the mean size is within the margin. Agreement between methods doesn't show that they're right.", "quantities": [{"quantity": "the free-energy barrier at 25 °C, in kJ/mol, as the largest rise from the separate reactants, their complex or an intermediate", "methods_and_checks": ["Each cluster is a free molecule, whose name gives the bond that breaks after a dash, or as atoms 1 and 2 of its SMILES, and one step's rate isn't a film's etch rate. The functionals' values are def2-TZVPD single points by PySCF 2.15.1, in SMD water unless another continuum is named, on B3LYP-D4's structures, which a learned potential proposed, and with B3LYP-D4's vibrations. Any CCSD(T) is Psi4 1.11's DLPNO, with MP2's correction to the basis limit and ωB97M-V's solvation. The separate reactants are the cluster alone, and the etchant with its waters, each at 1 mol/L but for water, which is pure. Every method's barrier is along the path whose top is the lowest found by ωB97M-V, though it may start from a minimum beside that path, and every method's highest free energy is on that same path, which needn't be the lowest by the other methods. These calculations missed their check against measurements. ωB97M-V's barriers are 13 kJ/mol (17%) off on average for molecules in water, and order 49 of 53 clearly different pairs rightly, but its differences are about as far off as the measured ones are large. Against films' etch rates it's 27 kJ/mol (30%) off for Si, Ge and their compounds, and 44 (54%) too low for metals' oxides. It orders only 24 of 35 clear pairs of films rightly, and wrongly makes nitride faster than silica in dilute HF, and Ge slower than Si in H₂O₂.", "A metal starts with at most four neighbours here, fewer than it has in many solids, and so may react far more easily than its film. Its levels include its uptake of water, which is taken to be fast, so they aren't like for like with a nonmetal's. It can take up only the case's own few waters, which it shares with any second metal, so it may still have too few.", "Water's own path also runs in such a bath, so a barrier above water's doesn't mean that this etchant slows the step."], "members": [{"member": "AlF₂(H₂O)–NHAl(OH)₂(H₂O)", "note": "Hydrolysis. The cluster's form has NH₂(Al)(Al) and OH(Al) in place of the named form's NH(Al)(Al) and OH₂(Al), since none was found that is clearly lower by ωB97M-V.", "ωB97M-V": 62.5, "PBE0-D3(BJ)": 60.5, "r²SCAN-D4": 64.7, "LC-ωPBE-D3(BJ)": 64.8, "ωB97M-V in C-PCM": 52.7}, {"member": "GaF₂(H₂O)–NHGa(OH)₂(H₂O)", "note": "Hydrolysis. The cluster's form has NH₂(Ga)(Ga) and OH(Ga) in place of the named form's NH(Ga)(Ga) and OH₂(Ga), since none was found that is clearly lower by ωB97M-V.", "ωB97M-V": 79.8, "PBE0-D3(BJ)": 67.9, "r²SCAN-D4": 77.4, "LC-ωPBE-D3(BJ)": 77.3, "ωB97M-V in C-PCM": 85.5}, {"member": "InF₂(H₂O)–NHIn(OH)₂(H₂O)", "note": "Hydrolysis. The cluster's form has NH₂(In)(In) and OH(In) in place of the named form's NH(In)(In) and OH₂(In), since none was found that is clearly lower by ωB97M-V.", "ωB97M-V": 76.7, "PBE0-D3(BJ)": 78.6, "r²SCAN-D4": 72.3, "LC-ωPBE-D3(BJ)": 77.8, "ωB97M-V in C-PCM": 70.1}, {"member": "ScF₂(H₂O)–NHSc(OH)₂(H₂O)", "note": "Hydrolysis. The cluster's form has NH₂(Sc)(Sc) and OH(Sc) in place of the named form's NH(Sc)(Sc) and OH₂(Sc), since none was found that is clearly lower by ωB97M-V.", "ωB97M-V": 60.5, "PBE0-D3(BJ)": 49.7, "r²SCAN-D4": 46.9, "LC-ωPBE-D3(BJ)": 56.7, "ωB97M-V in C-PCM": 62.9}], "agreement": {"margin": 4.0, "all methods": {"on_each_member's_sign": {"agree": 4, "disagree": 0}, "on_each_pair's_order": {"agree": 4, "disagree": 2}}, "PBE0-D3(BJ) against ωB97M-V": {"on_each_member's_sign": {"agree": 4, "disagree": 0}, "on_each_pair's_order": {"agree": 4, "disagree": 0, "too_close_to_tell": 2}, "mean_difference": -5.7, "mean_absolute_difference_as_percent_of_the_mean_size": 9.5, "mean_absolute_difference_in_changes_between_members_as_percent_of_their_mean_size": 69.6}, "r²SCAN-D4 against ωB97M-V": {"on_each_member's_sign": {"agree": 4, "disagree": 0}, "on_each_pair's_order": {"agree": 4, "disagree": 0, "too_close_to_tell": 2}, "mean_difference": -4.55, "mean_absolute_difference_as_percent_of_the_mean_size": 8.1, "mean_absolute_difference_in_changes_between_members_as_percent_of_their_mean_size": 68.5}, "LC-ωPBE-D3(BJ) against ωB97M-V": {"on_each_member's_sign": {"agree": 4, "disagree": 0}, "on_each_pair's_order": {"agree": 4, "disagree": 0, "too_close_to_tell": 2}, "mean_difference": -0.725, "mean_absolute_difference_as_percent_of_the_mean_size": 3.5, "mean_absolute_difference_in_changes_between_members_as_percent_of_their_mean_size": 30.4}, "ωB97M-V in C-PCM against ωB97M-V": {"on_each_member's_sign": {"agree": 4, "disagree": 0}, "on_each_pair's_order": {"agree": 4, "disagree": 0, "too_close_to_tell": 2}, "mean_difference": -2.08, "mean_absolute_difference_as_percent_of_the_mean_size": 8.8, "mean_absolute_difference_in_changes_between_members_as_percent_of_their_mean_size": 77.0}}}, {"quantity": "the path's highest free energy above the separate reactants at 25 °C, in kJ/mol", "methods_and_checks": ["Each cluster is a free molecule, whose name gives the bond that breaks after a dash, or as atoms 1 and 2 of its SMILES, and one step's rate isn't a film's etch rate. The functionals' values are def2-TZVPD single points by PySCF 2.15.1, in SMD water unless another continuum is named, on B3LYP-D4's structures, which a learned potential proposed, and with B3LYP-D4's vibrations. Any CCSD(T) is Psi4 1.11's DLPNO, with MP2's correction to the basis limit and ωB97M-V's solvation. The separate reactants are the cluster alone, and the etchant with its waters, each at 1 mol/L but for water, which is pure. Every method's barrier is along the path whose top is the lowest found by ωB97M-V, though it may start from a minimum beside that path, and every method's highest free energy is on that same path, which needn't be the lowest by the other methods. These calculations missed their check against measurements. ωB97M-V's barriers are 13 kJ/mol (17%) off on average for molecules in water, and order 49 of 53 clearly different pairs rightly, but its differences are about as far off as the measured ones are large. Against films' etch rates it's 27 kJ/mol (30%) off for Si, Ge and their compounds, and 44 (54%) too low for metals' oxides. It orders only 24 of 35 clear pairs of films rightly, and wrongly makes nitride faster than silica in dilute HF, and Ge slower than Si in H₂O₂.", "A metal starts with at most four neighbours here, fewer than it has in many solids, and so may react far more easily than its film. Its levels include its uptake of water, which is taken to be fast, so they aren't like for like with a nonmetal's. It can take up only the case's own few waters, which it shares with any second metal, so it may still have too few.", "Water's own path also runs in such a bath, so a barrier above water's doesn't mean that this etchant slows the step."], "members": [{"member": "AlF₂(H₂O)–NHAl(OH)₂(H₂O)", "ωB97M-V": 25.3, "PBE0-D3(BJ)": 41.2, "r²SCAN-D4": 27.1, "LC-ωPBE-D3(BJ)": 36.8, "ωB97M-V in C-PCM": 11.3}, {"member": "GaF₂(H₂O)–NHGa(OH)₂(H₂O)", "ωB97M-V": 48.9, "PBE0-D3(BJ)": 57.3, "r²SCAN-D4": 42.2, "LC-ωPBE-D3(BJ)": 64.3, "ωB97M-V in C-PCM": 48.8}, {"member": "InF₂(H₂O)–NHIn(OH)₂(H₂O)", "ωB97M-V": -6.0, "PBE0-D3(BJ)": 14.2, "r²SCAN-D4": -15.6, "LC-ωPBE-D3(BJ)": 9.4, "ωB97M-V in C-PCM": -30.5}, {"member": "ScF₂(H₂O)–NHSc(OH)₂(H₂O)", "ωB97M-V": -76.4, "PBE0-D3(BJ)": -56.8, "r²SCAN-D4": -75.7, "LC-ωPBE-D3(BJ)": -65.2, "ωB97M-V in C-PCM": -104.7}], "agreement": {"margin": 4.0, "all methods": {"on_each_member's_sign": {"agree": 3, "disagree": 1}, "on_each_pair's_order": {"agree": 6, "disagree": 0}}, "PBE0-D3(BJ) against ωB97M-V": {"on_each_member's_sign": {"agree": 3, "disagree": 1}, "on_each_pair's_order": {"agree": 6, "disagree": 0}, "mean_difference": 16.0, "mean_absolute_difference_as_percent_of_the_mean_size": 40.9, "mean_absolute_difference_in_changes_between_members_as_percent_of_their_mean_size": 9.6}, "r²SCAN-D4 against ωB97M-V": {"on_each_member's_sign": {"agree": 4, "disagree": 0}, "on_each_pair's_order": {"agree": 6, "disagree": 0}, "mean_difference": -3.45, "mean_absolute_difference_as_percent_of_the_mean_size": 12.0, "mean_absolute_difference_in_changes_between_members_as_percent_of_their_mean_size": 10.2}, "LC-ωPBE-D3(BJ) against ωB97M-V": {"on_each_member's_sign": {"agree": 3, "disagree": 1}, "on_each_pair's_order": {"agree": 6, "disagree": 0}, "mean_difference": 13.4, "mean_absolute_difference_as_percent_of_the_mean_size": 34.2, "mean_absolute_difference_in_changes_between_members_as_percent_of_their_mean_size": 4.1}, "ωB97M-V in C-PCM against ωB97M-V": {"on_each_member's_sign": {"agree": 4, "disagree": 0}, "on_each_pair's_order": {"agree": 6, "disagree": 0}, "mean_difference": -16.7, "mean_absolute_difference_as_percent_of_the_mean_size": 42.7, "mean_absolute_difference_in_changes_between_members_as_percent_of_their_mean_size": 23.4}}}]}